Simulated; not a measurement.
{"formula": "RaCeS3", "space_group": "Pnma", "property": "magnetic ground state among collinear orders", "method": {"name": "r²SCAN+rVV10", "program": "dft", "known_error": "On compounds of Ce, Yb and the actinides in our tests, it told rightly whether a magnet has a net moment or is an antiferromagnet in 29 of 41, and gave moments to 30 of 43 that have no magnetic order."}, "notes": ["The values leave out spin–orbit coupling.", "Nearly all the compounds of Ra from which the hull is built are copies of like elements' compounds, so a missing competing phase is likelier than usual.", "r²SCAN leaves the 4f electron of trivalent Ce at the Fermi level, which can make an insulator a metal. A partly filled 4f shell has several states in r²SCAN, and a calculation can end in one that is up to 0.1 eV per atom above the lowest.", "The gap in r²SCAN+rVV10 is typically 20 to 30% too narrow, by our tests.", "With spin–orbit coupling a gap in r²SCAN+rVV10 is usually too narrow, so it needn't be nearer the real one than the gap without."], "caution": "Some of these results are doubtful; see the notes after them.", "structure": {"cell": {"a": 7.511, "b": 10.519, "c": 7.368}, "sites": [["Ra", "4c", 0.0494, 0.25, 0.4882], ["Ce", "4a", 0, 0, 0], ["S", "4c", 0.4864, 0.25, 0.5744], ["S", "8d", 0.2076, 0.5391, 0.7071]], "relaxed_in": "r²SCAN+rVV10", "starting_structure": "a guess, made by putting other elements into another crystal's structure, with its cell estimated from like compounds, by learned potentials and a fit to DFT's volumes"}, "values": {"magnetic_order": "none", "kind_of_order_is_decided_in_this_method": true, "net_moment_μB_per_formula_unit": 0.0}, "ground_state": {"method": "r²SCAN+rVV10", "program": "dft", "energy_above_hull_meV_per_atom": 0}, "notes_on_the_results": {"notes": ["No moments survive from a start with parallel spins.", "Its Ce comes out tetravalent, with no moment, which is doubtful in a compound without N, O, F or Cl: in our tests Ce was trivalent in all 30 such compounds that had a gap and a measured structure, though most of their formulas ask for that. So the real crystal, if it exists, may have moments on Ce, and then a narrower gap or none, whatever the method's usual error."]}}